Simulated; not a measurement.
{"material": "P-3m1 Rb₂PtC₂(11-20) on C2/m ZnV₂O₆(10-1)", "family": "junctions of semiconductors and insulators", "design": {"substrate": "ZnV2O6", "film": "Rb2PtC2", "fit": 1}, "method": "One abrupt interface between two stoichiometric slabs in vacuum, at 0 K, with the film strained to the substrate. Indices are on the axes of each space group's standard setting. Each crystal was relaxed beforehand in r²SCAN+rVV10 in VASP. The learned potential PET-MAD ranked its faces and endings, and with D3 chose the arrangement, and but for magnetic metals and some other magnets set the film's thinning and inner displacements and each slab's far face, which DFT holds as they are. r²SCAN+rVV10 in our DFT code (PAW, 480 eV, dipole correction) relaxed up to 6 Å on each side of the interface, and the same atoms of each slab alone, for up to three pairs of endings. The values are those of the pair with the highest work of separation less the cost of its two cuts, which is the potential's less what the bare slabs gain in DFT. Band edges are those of the unstrained bulk crystals in HSE06, plus any spin–orbit shift from r²SCAN in VASP, lined up by the atoms' potentials in each slab's middle, and followed to the interface along any field there.", "check_against_measurements": {"summary": "The valence offsets were compared with published measurements on 103 pairs, whatever face was measured, and the conduction offsets on 40, many of them derived from measured gaps. They were 0.91 and 0.93 eV off (root mean square). Half of the valence offsets were within 0.38 eV, but 19 missed by over 1 eV, and the worst by 3.9 eV. Sorted afterwards, those with a face that is said to be made neutral by a partly filled plane, or with a warning of a field, did no better than predicting no change, and those with a gap of over 6 eV were about 1.2 eV off. The work and the dipole are unchecked. About a fifth of the library was added after this comparison: most of its magnets, ordered alloys and semimetals, every crystal of over 24 atoms, and those with Pr, Nd or a noble gas.", "properties": {"valence offset": {"bar": "missed, with a mean error in a change of 0.92 eV, against a bar of 0.35 and 1.76 for predicting no change", "least_change_taken_as_resolved": "0.95 eV"}, "conduction offset": {"bar": "missed, with a mean error in a change of 0.70 eV, against a bar of 0.35 and 1.42 for predicting no change", "least_change_taken_as_resolved": "0.95 eV"}}}, "known_limit": "Our DFT code often warns that a k-mesh, which is shifted off Γ, lacks the crystal's symmetry. For 107 bulk crystals with that warning, the HSE06 gaps were within 0.1 eV of VASP's. Its effect on the slabs is untested.", "warnings": ["Nothing tests how far the two crystals would react in time, or whether this interface could be grown. Other faces, endings or oxygen contents can give very different values."], "caution": "Some of these results are doubtful; see the notes after them.", "substrate": {"formula": "ZnV2O6", "space_group": "C2/m", "lattice_lengths_A": [9.21, 3.495, 6.505], "face": "(10-1)", "cells_in_the_ending": 1, "outer_planes_before_relaxing": "O, O at 0.4 Å, VO at 0.9 Å, ZnV at 1.3 Å", "on_the_relaxed_bare_face": "each element's outermost atom lies at a depth of 0.0 Å for O, 0.7 Å for V and 1.1 Å for Zn", "hse06_gap_eV": 3.58, "r2scan_rvv10_gap_without_spin_orbit_coupling_eV": 2.41, "spin_orbit_coupling_included": true, "bare_ionisation_energy_eV": 8.52, "bare_electron_affinity_eV": 4.94}, "film": {"formula": "Rb2PtC2", "space_group": "P-3m1", "lattice_lengths_A": [5.352, 5.352, 5.191], "face": "(11-20)", "cells_in_the_ending": 1, "outer_planes_before_relaxing": "Rb₂PtC₂, Rb₂PtC₂ at 2.7 Å", "on_the_relaxed_bare_face": "each element's outermost atom lies at a depth of 0.0 Å for Rb, 0.2 Å for C and 0.2 Å for Pt", "note": "The lattice lengths are the unstrained crystal's, and the bare levels the strained film's.", "hse06_gap_eV": 1.49, "r2scan_rvv10_gap_without_spin_orbit_coupling_eV": 1.19, "spin_orbit_coupling_included": true, "bare_ionisation_energy_eV": 2.99, "bare_electron_affinity_eV": 1.5}, "fit": "2 cells of Rb₂PtC₂(11-20) on 3 of ZnV₂O₆(10-1), with [1-100] along [101], in 94.1 Å² and 252 atoms; the film is strained by +1.0% and −3.2% in the plane and +1.9% along its normal", "values": {"valence_offset_eV": 2.89, "conduction_offset_eV": 0.79, "work_of_separation_J_per_m2": 0.87, "shortest_distance_across_A": 2.45, "interface_dipole_eV": -2.65, "alignment": "staggered (type II), with the lower conduction edge in ZnV₂O₆ and the higher valence edge in Rb₂PtC₂"}, "standard_errors": {}, "definitions": {"valence_offset_eV": "The film's valence edge less the substrate's.", "conduction_offset_eV": "The film's conduction edge less the substrate's.", "work_of_separation_J_per_m2": "The energy to part the interface into two relaxed slabs, with the film still strained.", "shortest_distance_across_A": "The shortest distance between an atom of the substrate and one of the film.", "interface_dipole_eV": "How far joining raises the film's levels against the substrate's, from where a common vacuum level puts them."}, "search": ["the learned potential PET-MAD, with D3's dispersion, relaxed 32 placings, and has a work of separation of 0.93 J/m² for this one", "ZnV₂O₆ ends, before relaxing and in one cell of its face, in O, O at 0.4 Å, VO at 0.9 Å, ZnV at 1.3 Å", "Rb₂PtC₂ ends, before relaxing and in one cell of its face, in Rb₂PtC₂, Rb₂PtC₂ at 2.7 Å"], "other_endings": [], "bonding": "shortest distance across 2.45 Å (C–Zn, the film's atom first); contacts within 1.17 times their covalent radii and 0.7 Å of both atoms' shortest: Pt–Zn 2.1 per nm² at 2.68–2.69 Å, Rb–O 12.7 per nm² at 2.68–3.12 Å, Rb–V 3.2 per nm² at 3.21–3.42 Å", "structure": {"cell_A": [[0.0, 8.976, 0.0], [-10.486, 0.0, 0.0], [0.0, 0.0, 56.0]], "symbols": "O O O V Zn V O O O O O O V Zn V O O O O O O V Zn V O O O O O O V Zn V O O O O O O V Zn V O O O O O O V Zn V O O O O O O V Zn V O O O O O O V Zn V O O O O O O V Zn V O O O O O O V Zn V O O O O O O V Zn V O O O O O O V Zn V O O O O O O V Zn V O O O O O O V Zn V O O O O O O V Zn V O O O O O O V Zn V O O O O O O V Zn V O O O O O O V Zn V O O O Rb Rb Pt C C Rb Rb Pt C C Rb Rb Pt C C Rb Rb Pt C C Rb Rb Pt C C Rb Rb Pt C C Rb Rb Pt C C Rb Rb Pt C C Rb Rb Pt C C Rb Rb Pt C C Rb Rb Pt C C Rb Rb Pt C C Rb Rb Pt C C Rb Rb Pt C C Rb Rb Pt C C Rb Rb Pt C C Rb Rb Pt C C Rb Rb Pt C C", "substrate_atoms": 162, "positions_from_the_learned_potential_A": [[-5.21, 5.87, 7.38], [-3.5, 3.95, 7.52], [-5.19, 8.54, 7.91], [-5.36, 3.99, 8.06], [-3.5, 1.22, 8.43], [-5.21, 7.05, 8.59], [-5.23, 2.17, 8.17], [-3.48, 6.85, 9.18], [-5.34, 4.51, 9.61], [-6.98, 0.5, 10.26], [-5.23, 7.35, 10.67], [-7.01, 2.96, 11.19], [-6.99, 7.14, 11.22], [-5.24, 4.26, 11.51], [-3.5, 1.38, 11.69], [-3.5, 5.58, 11.76], [-5.25, 1.2, 12.24], [-3.5, 8.1, 12.62], [-5.24, 3.81, 13.37], [-3.5, 1.74, 13.75], [-5.24, 6.36, 14.23], [-5.24, 1.59, 14.31], [-3.5, 7.67, 14.54], [-5.24, 4.78, 14.77], [-5.24, 0.0, 14.84], [-3.5, 4.62, 15.32], [-5.24, 2.55, 15.7], [-6.99, 7.24, 16.45], [-5.24, 5.17, 16.83], [-6.99, 0.81, 17.31], [-6.99, 5.01, 17.38], [-5.24, 2.12, 17.61], [-3.5, 8.2, 17.84], [-3.5, 3.43, 17.92], [-5.24, 8.05, 18.39], [-3.5, 5.98, 18.77], [-5.24, 1.69, 19.52], [-3.5, 8.6, 19.94], [-5.24, 4.17, 20.44], [-5.24, 8.39, 20.5], [-3.5, 5.52, 20.62], [-5.24, 2.59, 20.94], [-5.21, 6.8, 20.97], [-3.5, 2.4, 21.52], [-5.26, 0.27, 21.96], [-6.9, 5.21, 22.5], [-5.25, 2.85, 23.09], [-7.02, 7.61, 23.79], [-7.04, 2.8, 23.53], [-5.24, 8.59, 23.91], [-3.49, 5.85, 23.94], [-3.33, 1.15, 24.19], [-5.22, 5.8, 24.59], [-3.52, 3.71, 24.92], [-1.71, 5.87, 7.38], [-0.0, 3.95, 7.52], [-1.69, 8.54, 7.91], [-1.87, 3.99, 8.06], [-0.0, 1.22, 8.43], [-1.72, 7.05, 8.59], [-1.73, 2.17, 8.17], [-10.47, 6.85, 9.18], [-1.85, 4.51, 9.61], [-3.48, 0.5, 10.26], [-1.74, 7.35, 10.67], [-3.51, 2.96, 11.19], [-3.49, 7.14, 11.22], [-1.74, 4.26, 11.51], [-0.0, 1.38, 11.69], [-0.0, 5.58, 11.76], [-1.75, 1.2, 12.24], [-0.0, 8.1, 12.62], [-1.75, 3.81, 13.37], [-0.0, 1.74, 13.75], [-1.75, 6.36, 14.23], [-1.75, 1.59, 14.31], [0.0, 7.67, 14.54], [-1.75, 4.78, 14.77], [-1.75, 0.0, 14.84], [0.0, 4.62, 15.32], [-1.75, 2.55, 15.7], [-3.5, 7.24, 16.45], [-1.75, 5.17, 16.83], [-3.5, 0.81, 17.31], [-3.5, 5.01, 17.38], [-1.75, 2.12, 17.61], [-0.0, 8.2, 17.84], [-0.0, 3.43, 17.92], [-1.75, 8.05, 18.39], [-0.0, 5.98, 18.77], [-1.75, 1.69, 19.52], [-10.48, 8.58, 19.92], [-1.76, 4.18, 20.43], [-1.75, 8.4, 20.43], [-0.02, 5.54, 20.62], [-1.75, 2.6, 20.93], [-1.77, 6.83, 20.99], [-10.48, 2.46, 21.5], [-1.72, 0.39, 21.83], [-3.49, 5.04, 22.51], [-1.73, 2.95, 23.05], [-3.52, 7.53, 23.56], [-3.47, 2.7, 23.57], [-1.86, 8.67, 23.63], [-0.03, 5.92, 24.0], [-10.34, 1.32, 24.22], [-1.85, 5.79, 24.62], [-0.0, 3.94, 24.85], [-8.7, 5.87, 7.38], [-6.99, 3.95, 7.52], [-8.68, 8.54, 7.91], [-8.86, 3.99, 8.06], [-6.99, 1.22, 8.43], [-8.71, 7.05, 8.59], [-8.72, 2.17, 8.17], [-6.97, 6.85, 9.18], [-8.84, 4.51, 9.61], [-10.47, 0.5, 10.26], [-8.73, 7.35, 10.67], [-0.02, 2.96, 11.19], [-10.48, 7.14, 11.22], [-8.73, 4.26, 11.51], [-6.99, 1.38, 11.69], [-7.0, 5.58, 11.76], [-8.74, 1.2, 12.24], [-6.99, 8.1, 12.62], [-8.74, 3.81, 13.37], [-6.99, 1.74, 13.75], [-8.74, 6.36, 14.23], [-8.74, 1.59, 14.31], [-6.99, 7.67, 14.54], [-8.74, 4.78, 14.77], [-8.74, 0.0, 14.84], [-6.99, 4.62, 15.32], [-8.74, 2.55, 15.7], [-10.49, 7.24, 16.45], [-8.74, 5.17, 16.83], [-10.49, 0.81, 17.31], [-10.49, 5.01, 17.38], [-8.74, 2.12, 17.61], [-6.99, 8.2, 17.84], [-6.99, 3.43, 17.92], [-8.74, 8.05, 18.39], [-6.99, 5.98, 18.77], [-8.74, 1.69, 19.52], [-6.99, 8.58, 19.95], [-8.73, 4.21, 20.38], [-8.74, 8.39, 20.48], [-7.0, 5.55, 20.61], [-8.74, 2.64, 20.91], [-8.75, 6.81, 20.99], [-7.0, 2.43, 21.53], [-8.76, 0.32, 21.91], [-0.08, 5.2, 22.52], [-8.74, 3.11, 22.96], [-0.14, 7.64, 23.75], [-10.45, 2.83, 23.54], [-8.81, 8.76, 23.82], [-6.95, 5.88, 23.98], [-7.17, 1.32, 24.26], [-8.79, 5.9, 24.44], [-7.05, 3.96, 24.81], [-3.17, 5.36, 48.62], [-1.19, 2.01, 48.61], [-10.06, 8.16, 48.35], [-2.82, 8.2, 48.35], [-1.56, 8.14, 48.35], [-3.34, 0.69, 45.77], [-1.03, 6.66, 45.77], [-10.03, 3.67, 46.02], [-2.8, 3.69, 45.99], [-1.54, 3.66, 45.99], [-3.34, 5.14, 43.17], [-0.99, 2.21, 43.17], [-10.04, 8.16, 43.17], [-2.8, 8.16, 43.17], [-1.54, 8.15, 43.17], [-3.34, 0.65, 40.44], [-0.99, 6.69, 40.44], [-10.04, 3.67, 40.44], [-2.8, 3.68, 40.44], [-1.54, 3.66, 40.44], [-3.34, 5.14, 37.71], [-0.99, 2.21, 37.71], [-10.04, 8.16, 37.71], [-2.8, 8.16, 37.71], [-1.54, 8.15, 37.71], [-3.34, 0.65, 34.98], [-0.99, 6.69, 34.98], [-10.04, 3.67, 34.98], [-2.8, 3.68, 34.98], [-1.54, 3.66, 34.98], [-3.34, 5.14, 32.26], [-0.99, 2.21, 32.25], [-10.04, 8.16, 32.25], [-2.8, 8.16, 32.25], [-1.54, 8.15, 32.25], [-3.32, 0.62, 29.47], [-0.87, 6.72, 29.54], [-10.08, 3.65, 29.66], [-2.84, 3.65, 29.64], [-1.58, 3.64, 29.62], [-3.23, 5.36, 27.12], [-1.38, 2.18, 26.56], [-10.09, 8.13, 26.85], [-2.86, 8.29, 26.73], [-1.59, 8.19, 26.83], [-8.41, 5.36, 48.62], [-6.44, 2.01, 48.61], [-4.81, 8.16, 48.35], [-8.07, 8.2, 48.35], [-6.8, 8.14, 48.35], [-8.58, 0.69, 45.77], [-6.27, 6.66, 45.77], [-4.79, 3.67, 46.02], [-8.04, 3.69, 45.99], [-6.78, 3.66, 45.99], [-8.59, 5.14, 43.17], [-6.24, 2.21, 43.17], [-4.8, 8.16, 43.17], [-8.05, 8.16, 43.17], [-6.79, 8.15, 43.17], [-8.59, 0.65, 40.44], [-6.24, 6.69, 40.44], [-4.8, 3.67, 40.44], [-8.05, 3.68, 40.44], [-6.79, 3.66, 40.44], [-8.59, 5.14, 37.71], [-6.24, 2.21, 37.71], [-4.8, 8.16, 37.71], [-8.05, 8.16, 37.71], [-6.79, 8.15, 37.71], [-8.59, 0.65, 34.98], [-6.24, 6.69, 34.98], [-4.8, 3.67, 34.98], [-8.05, 3.68, 34.98], [-6.79, 3.66, 34.98], [-8.59, 5.14, 32.26], [-6.24, 2.21, 32.25], [-4.8, 8.16, 32.25], [-8.05, 8.16, 32.25], [-6.79, 8.15, 32.25], [-8.58, 0.7, 29.38], [-6.32, 6.75, 29.39], [-4.83, 3.67, 29.64], [-8.09, 3.68, 29.67], [-6.82, 3.69, 29.64], [-8.73, 4.9, 26.91], [-5.73, 2.38, 26.61], [-4.86, 8.3, 26.64], [-8.1, 8.15, 26.81], [-6.83, 8.22, 26.74]], "relaxed_positions_A": [[-5.21, 5.87, 7.38], [-3.5, 3.95, 7.52], [-5.19, 8.54, 7.91], [-5.36, 3.99, 8.06], [-3.5, 1.22, 8.43], [-5.21, 7.05, 8.59], [-5.23, 2.17, 8.17], [-3.48, 6.85, 9.18], [-5.34, 4.51, 9.61], [-6.98, 0.5, 10.26], [-5.23, 7.35, 10.67], [-7.01, 2.96, 11.19], [-6.99, 7.14, 11.22], [-5.24, 4.26, 11.51], [-3.5, 1.38, 11.69], [-3.5, 5.58, 11.76], [-5.25, 1.2, 12.24], [-3.5, 8.1, 12.62], [-5.24, 3.81, 13.37], [-3.5, 1.74, 13.75], [-5.24, 6.36, 14.23], [-5.24, 1.59, 14.31], [-3.5, 7.67, 14.54], [-5.24, 4.78, 14.77], [-5.24, 0.0, 14.84], [-3.5, 4.62, 15.32], [-5.24, 2.55, 15.7], [-6.99, 7.24, 16.45], [-5.24, 5.17, 16.83], [-6.99, 0.81, 17.31], [-6.99, 5.01, 17.38], [-5.24, 2.12, 17.61], [-3.5, 8.2, 17.84], [-3.5, 3.43, 17.92], [-5.24, 8.05, 18.39], [-3.5, 5.98, 18.77], [-5.24, 1.69, 19.52], [-3.5, 8.6, 19.92], [-5.26, 4.2, 20.37], [-5.24, 8.43, 20.51], [-3.49, 5.57, 20.65], [-5.25, 2.64, 20.91], [-5.22, 6.82, 20.97], [-3.51, 2.45, 21.46], [-5.24, 0.32, 21.93], [-6.9, 5.15, 22.48], [-5.26, 2.9, 23.01], [-6.81, 7.6, 23.67], [-7.04, 2.84, 23.5], [-5.08, 8.7, 23.9], [-3.5, 5.91, 23.91], [-3.42, 1.16, 24.1], [-5.16, 5.81, 24.62], [-3.53, 3.66, 24.92], [-1.71, 5.87, 7.38], [-0.0, 3.95, 7.52], [-1.69, 8.54, 7.91], [-1.87, 3.99, 8.06], [-0.0, 1.22, 8.43], [-1.72, 7.05, 8.59], [-1.73, 2.17, 8.17], [-10.47, 6.85, 9.18], [-1.85, 4.51, 9.61], [-3.48, 0.5, 10.26], [-1.74, 7.35, 10.67], [-3.51, 2.96, 11.19], [-3.49, 7.14, 11.22], [-1.74, 4.26, 11.51], [-0.0, 1.38, 11.69], [-0.0, 5.58, 11.76], [-1.75, 1.2, 12.24], [0.0, 8.1, 12.62], [-1.75, 3.81, 13.37], [0.0, 1.74, 13.75], [-1.75, 6.36, 14.23], [-1.75, 1.59, 14.31], [0.0, 7.67, 14.54], [-1.75, 4.78, 14.77], [-1.75, 0.0, 14.84], [0.0, 4.62, 15.32], [-1.75, 2.55, 15.7], [-3.5, 7.24, 16.45], [-1.75, 5.17, 16.83], [-3.5, 0.81, 17.31], [-3.5, 5.01, 17.38], [-1.75, 2.12, 17.61], [0.0, 8.2, 17.84], [0.0, 3.43, 17.92], [-1.75, 8.05, 18.39], [0.0, 5.98, 18.77], [-1.75, 1.69, 19.52], [-10.47, 8.59, 19.96], [-1.77, 4.21, 20.36], [-1.75, 8.44, 20.48], [-0.03, 5.61, 20.65], [-1.77, 2.65, 20.9], [-1.77, 6.84, 20.98], [-10.5, 2.47, 21.47], [-1.76, 0.38, 21.88], [-3.53, 5.03, 22.5], [-1.78, 3.02, 22.98], [-3.43, 7.55, 23.49], [-3.51, 2.75, 23.54], [-1.77, 8.82, 23.86], [-0.08, 5.92, 23.95], [-10.64, 1.35, 24.17], [-1.84, 5.74, 24.61], [0.03, 3.92, 24.84], [-8.7, 5.87, 7.38], [-6.99, 3.95, 7.52], [-8.68, 8.54, 7.91], [-8.86, 3.99, 8.06], [-6.99, 1.22, 8.43], [-8.71, 7.05, 8.59], [-8.72, 2.17, 8.17], [-6.97, 6.85, 9.18], [-8.84, 4.51, 9.61], [-10.47, 0.5, 10.26], [-8.73, 7.35, 10.67], [-0.02, 2.96, 11.19], [-10.48, 7.14, 11.22], [-8.73, 4.26, 11.51], [-6.99, 1.38, 11.69], [-7.0, 5.58, 11.76], [-8.74, 1.2, 12.24], [-6.99, 8.1, 12.62], [-8.74, 3.81, 13.37], [-6.99, 1.74, 13.75], [-8.74, 6.36, 14.23], [-8.74, 1.59, 14.31], [-6.99, 7.67, 14.54], [-8.74, 4.78, 14.77], [-8.74, 0.0, 14.84], [-6.99, 4.62, 15.32], [-8.74, 2.55, 15.7], [-10.49, 7.24, 16.45], [-8.74, 5.17, 16.83], [-10.49, 0.81, 17.31], [-10.49, 5.01, 17.38], [-8.74, 2.12, 17.61], [-6.99, 8.2, 17.84], [-6.99, 3.43, 17.92], [-8.74, 8.05, 18.39], [-6.99, 5.98, 18.77], [-8.74, 1.69, 19.52], [-7.0, 8.58, 19.97], [-8.74, 4.23, 20.34], [-8.74, 8.41, 20.58], [-6.99, 5.6, 20.63], [-8.76, 2.68, 20.89], [-8.75, 6.79, 20.98], [-7.01, 2.46, 21.49], [-8.74, 0.21, 22.05], [-0.08, 5.1, 22.51], [-8.77, 3.01, 22.94], [-0.25, 7.54, 23.57], [-10.52, 2.86, 23.51], [-8.49, 8.75, 24.17], [-6.95, 5.91, 23.94], [-7.1, 1.35, 24.24], [-8.72, 5.97, 24.37], [-7.03, 3.96, 24.78], [-3.14, 5.37, 48.5], [-1.17, 2.03, 48.49], [-10.03, 8.18, 48.24], [-2.8, 8.22, 48.23], [-1.54, 8.15, 48.23], [-3.31, 0.71, 45.65], [-1.0, 6.68, 45.65], [-10.01, 3.69, 45.9], [-2.78, 3.71, 45.87], [-1.51, 3.68, 45.87], [-3.32, 5.16, 43.05], [-0.97, 2.23, 43.05], [-10.02, 8.18, 43.05], [-2.78, 8.18, 43.05], [-1.52, 8.17, 43.05], [-3.32, 0.67, 40.32], [-0.97, 6.71, 40.32], [-10.02, 3.69, 40.32], [-2.78, 3.7, 40.32], [-1.52, 3.68, 40.32], [-3.32, 5.16, 37.59], [-0.97, 2.23, 37.59], [-10.02, 8.18, 37.59], [-2.78, 8.18, 37.59], [-1.52, 8.17, 37.59], [-3.32, 0.67, 34.86], [-0.97, 6.71, 34.86], [-10.02, 3.69, 34.86], [-2.78, 3.7, 34.86], [-1.52, 3.68, 34.86], [-3.32, 5.16, 32.14], [-0.97, 2.23, 32.14], [-10.02, 8.18, 32.14], [-2.78, 8.18, 32.14], [-1.52, 8.17, 32.14], [-3.29, 0.68, 29.42], [-0.84, 6.8, 29.36], [-10.09, 3.69, 29.51], [-2.85, 3.7, 29.52], [-1.58, 3.7, 29.5], [-3.26, 5.4, 27.07], [-1.38, 2.32, 26.61], [-9.91, 8.28, 26.39], [-2.7, 8.36, 26.49], [-1.43, 8.3, 26.43], [-8.39, 5.37, 48.5], [-6.41, 2.03, 48.49], [-4.79, 8.18, 48.24], [-8.04, 8.22, 48.23], [-6.78, 8.15, 48.23], [-8.56, 0.71, 45.65], [-6.25, 6.68, 45.65], [-4.77, 3.69, 45.9], [-8.02, 3.71, 45.87], [-6.75, 3.68, 45.87], [-8.56, 5.16, 43.05], [-6.21, 2.23, 43.05], [-4.77, 8.18, 43.05], [-8.02, 8.18, 43.05], [-6.76, 8.17, 43.05], [-8.56, 0.67, 40.32], [-6.21, 6.71, 40.32], [-4.77, 3.69, 40.32], [-8.02, 3.7, 40.32], [-6.76, 3.68, 40.32], [-8.56, 5.16, 37.59], [-6.21, 2.23, 37.59], [-4.77, 8.18, 37.59], [-8.02, 8.18, 37.59], [-6.76, 8.17, 37.59], [-8.56, 0.67, 34.86], [-6.21, 6.71, 34.86], [-4.77, 3.69, 34.86], [-8.02, 3.7, 34.86], [-6.76, 3.68, 34.86], [-8.56, 5.16, 32.14], [-6.21, 2.23, 32.14], [-4.77, 8.18, 32.14], [-8.02, 8.18, 32.14], [-6.76, 8.17, 32.14], [-8.5, 0.72, 29.27], [-6.31, 6.74, 29.37], [-4.84, 3.69, 29.51], [-8.1, 3.69, 29.53], [-6.83, 3.69, 29.5], [-8.66, 4.97, 26.86], [-5.76, 2.38, 26.61], [-4.69, 8.34, 26.53], [-7.94, 8.27, 26.51], [-6.67, 8.28, 26.59]], "largest_force_eV_per_A": 0.061}, "notes_on_the_results": {"warnings": ["The slab of Rb₂PtC₂ carries a field, by which its levels are put 0.27 eV higher at the interface than in its middle. The values are less sure for that."]}, "run_times": ["structure search with the learned potential PET-MAD and D3 (252 atoms): 716 s on 16 vCPUs (AMD EPYC).", "r²SCAN+rVV10 potentials and edges of a bulk crystal in our DFT code, 2 runs (5 to 9 atoms): 4 to 8 s each on 16 vCPUs (AMD EPYC).", "HSE06 band edges of a bulk crystal in our DFT code, 2 runs (5 to 9 atoms): 6 to 9 s each on 16 vCPUs (AMD EPYC).", "r²SCAN+rVV10 relaxation of a slab in our DFT code, 3 runs (90 to 252 atoms): 67 to 1,122 s each on 16 vCPUs (AMD EPYC, Intel Xeon).", "r²SCAN+rVV10 single point of a slab in our DFT code, 3 runs (90 to 252 atoms): 51 to 627 s each on 16 vCPUs (AMD EPYC, Intel Xeon)."]}